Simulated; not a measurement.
{"series": "Ordered monolayers: R = butyl; bare Rh(111); 4.60 molecules per nm²", "what_changes": "the head", "about": "These values are gathered from the members' own records, and the series may have further members that aren't given here. A pair of members is compared in the methods that have both. The methods disagree on it if two put it in opposite orders, each by more than any stated margin, and it's otherwise too close to tell if one is within that margin. Signs are counted likewise. A percentage is null where the mean size is within the margin. Agreement between methods doesn't show that they're right.", "quantities": [{"quantity": "the energy of the equation, per molecule, in eV", "methods_and_checks": ["Plane-wave PAW DFT in VASP 6.6.1, at 0 K with no vibrations. rev-vdW-DF2 relaxed the structures, and r²SCAN+rVV10, optB88-vdW and BEEF-vdW are single points on those. These calculations missed our marks against measured monolayers, as their changes of work function are off by 69 to 87%, mostly too negative, and their energies are unchecked. A second, harder search of 55 random layers found a packing over 0.1 eV lower for 3 of them, by up to 0.3 eV (16%). It moved their changes of work function, which depend strongly on the packing, by about 0.14 eV (12%) on average, and by up to 1.6 eV."], "members": [{"member": "R–COOH → RCOO* + ½ H₂", "rev-vdW-DF2": -1.15, "r²SCAN+rVV10": -1.33, "optB88-vdW": -1.38, "BEEF-vdW": -0.76}, {"member": "R–NH₂ → RNH₂*", "rev-vdW-DF2": -1.27, "r²SCAN+rVV10": -1.39, "optB88-vdW": -1.38, "BEEF-vdW": -0.86}, {"member": "R–OH → RO* + ½ H₂", "rev-vdW-DF2": -0.53, "r²SCAN+rVV10": -0.67, "optB88-vdW": -0.7, "BEEF-vdW": -0.18}, {"member": "R–PO(OH)₂ → RPO₃* + H₂", "rev-vdW-DF2": -1.06, "r²SCAN+rVV10": -1.29, "optB88-vdW": -1.3, "BEEF-vdW": -0.41}, {"member": "R–PO(OH)₂ → RPO₃H* + ½ H₂", "rev-vdW-DF2": -1.73, "r²SCAN+rVV10": -2.0, "optB88-vdW": -1.99, "BEEF-vdW": -1.2}, {"member": "R–SH → RS* + ½ H₂", "rev-vdW-DF2": -2.2, "r²SCAN+rVV10": -2.38, "optB88-vdW": -2.27, "BEEF-vdW": -1.7}, {"member": "R–SO₃H → RSO₃* + ½ H₂", "rev-vdW-DF2": -1.39, "r²SCAN+rVV10": -1.72, "optB88-vdW": -1.65, "BEEF-vdW": -0.85}], "agreement": {"margin": 0.1, "all methods": {"on_each_member's_sign": {"agree": 7, "disagree": 0}, "on_each_pair's_order": {"agree": 16, "disagree": 0, "too_close_to_tell": 5}}, "r²SCAN+rVV10 against rev-vdW-DF2": {"on_each_member's_sign": {"agree": 7, "disagree": 0}, "on_each_pair's_order": {"agree": 18, "disagree": 0, "too_close_to_tell": 3}, "mean_difference": -0.207, "mean_absolute_difference_as_percent_of_the_mean_size": 15.5, "mean_absolute_difference_in_changes_between_members_as_percent_of_their_mean_size": 14.3}, "optB88-vdW against rev-vdW-DF2": {"on_each_member's_sign": {"agree": 7, "disagree": 0}, "on_each_pair's_order": {"agree": 18, "disagree": 0, "too_close_to_tell": 3}, "mean_difference": -0.191, "mean_absolute_difference_as_percent_of_the_mean_size": 14.4, "mean_absolute_difference_in_changes_between_members_as_percent_of_their_mean_size": 14.3}, "BEEF-vdW against rev-vdW-DF2": {"on_each_member's_sign": {"agree": 7, "disagree": 0}, "on_each_pair's_order": {"agree": 17, "disagree": 0, "too_close_to_tell": 4}, "mean_difference": 0.481, "mean_absolute_difference_as_percent_of_the_mean_size": 36.1, "mean_absolute_difference_in_changes_between_members_as_percent_of_their_mean_size": 20.0}}}, {"quantity": "the change of work function, in eV", "methods_and_checks": ["Plane-wave PAW DFT in VASP 6.6.1, at 0 K with no vibrations. rev-vdW-DF2 relaxed the structures, and r²SCAN+rVV10, optB88-vdW and BEEF-vdW are single points on those. These calculations missed our marks against measured monolayers, as their changes of work function are off by 69 to 87%, mostly too negative, and their energies are unchecked. A second, harder search of 55 random layers found a packing over 0.1 eV lower for 3 of them, by up to 0.3 eV (16%). It moved their changes of work function, which depend strongly on the packing, by about 0.14 eV (12%) on average, and by up to 1.6 eV."], "members": [{"member": "R–COOH → RCOO* + ½ H₂", "rev-vdW-DF2": -1.66, "r²SCAN+rVV10": -1.59, "optB88-vdW": -1.62, "BEEF-vdW": -1.46}, {"member": "R–NH₂ → RNH₂*", "rev-vdW-DF2": -3.13, "r²SCAN+rVV10": -3.16, "optB88-vdW": -3.12, "BEEF-vdW": -3.02}, {"member": "R–OH → RO* + ½ H₂", "rev-vdW-DF2": -1.83, "r²SCAN+rVV10": -1.74, "optB88-vdW": -1.79, "BEEF-vdW": -1.64}, {"member": "R–PO(OH)₂ → RPO₃* + H₂", "rev-vdW-DF2": -1.18, "r²SCAN+rVV10": -0.95, "optB88-vdW": -1.11, "BEEF-vdW": -0.9}, {"member": "R–PO(OH)₂ → RPO₃H* + ½ H₂", "rev-vdW-DF2": -1.56, "r²SCAN+rVV10": -1.47, "optB88-vdW": -1.51, "BEEF-vdW": -1.34}, {"member": "R–SH → RS* + ½ H₂", "rev-vdW-DF2": -1.74, "r²SCAN+rVV10": -1.67, "optB88-vdW": -1.7, "BEEF-vdW": -1.54}, {"member": "R–SO₃H → RSO₃* + ½ H₂", "rev-vdW-DF2": -1.39, "r²SCAN+rVV10": -1.28, "optB88-vdW": -1.33, "BEEF-vdW": -1.15}], "agreement": {"margin": 0.3, "all methods": {"on_each_member's_sign": {"agree": 7, "disagree": 0}, "on_each_pair's_order": {"agree": 12, "disagree": 0, "too_close_to_tell": 9}}, "r²SCAN+rVV10 against rev-vdW-DF2": {"on_each_member's_sign": {"agree": 7, "disagree": 0}, "on_each_pair's_order": {"agree": 12, "disagree": 0, "too_close_to_tell": 9}, "mean_difference": 0.09, "mean_absolute_difference_as_percent_of_the_mean_size": 5.5, "mean_absolute_difference_in_changes_between_members_as_percent_of_their_mean_size": 12.7}, "optB88-vdW against rev-vdW-DF2": {"on_each_member's_sign": {"agree": 7, "disagree": 0}, "on_each_pair's_order": {"agree": 12, "disagree": 0, "too_close_to_tell": 9}, "mean_difference": 0.0443, "mean_absolute_difference_as_percent_of_the_mean_size": 2.5, "mean_absolute_difference_in_changes_between_members_as_percent_of_their_mean_size": 3.3}, "BEEF-vdW against rev-vdW-DF2": {"on_each_member's_sign": {"agree": 7, "disagree": 0}, "on_each_pair's_order": {"agree": 12, "disagree": 0, "too_close_to_tell": 9}, "mean_difference": 0.206, "mean_absolute_difference_as_percent_of_the_mean_size": 11.5, "mean_absolute_difference_in_changes_between_members_as_percent_of_their_mean_size": 9.1}}}]}